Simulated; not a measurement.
{"series": "Adsorption of InMe3 on bixbyite Y₂O₃(111)", "what_changes": "how the surface is ended", "about": "These values are gathered from the members' own records, and the series may have further members that aren't given here. A pair of members is compared in the methods that have both. The methods disagree on it if two put it in opposite orders, each by more than any stated margin, and it's otherwise too close to tell if one is within that margin. Signs are counted likewise. A percentage is null where the mean size is within the margin. Agreement between methods doesn't show that they're right.", "quantities": [{"quantity": "adsorption energy, in eV", "methods_and_checks": ["Plane-wave PAW DFT, with one adsorbate in a periodic slab's cell. A learned potential proposed the poses, r²SCAN+rVV10 relaxed the best, and the other functionals took its lowest structure, which they relaxed again on metals and left as it was elsewhere, so another form may be lower in them. Each value is for the lowest structure found in which the adsorbate stays whole, counted from the clean slab and the free adsorbate, and is negative for binding. A member that reacted in every start, or in effect in its lowest structure, is missing. Reactions weren't searched for and no barrier was calculated, so a member with no remark on a lower product may be only metastable too. Members can also differ in their cell, as each one's coverage shows, and unlike surfaces in their slab's thickness and in how fully they're ended."], "members": [{"member": "bare bixbyite Y₂O₃(111)", "note": "0.5 per nm²; In bonded to the surface's O at 2.17 Å; its class is unchecked against measurements", "r²SCAN+rVV10": -2.12, "rev-vdW-DF2": -1.74, "RPBE-D3": -1.64, "HSE06-D3": -2.24, "ωB97M-V": -2.14}, {"member": "fluorinated bixbyite Y₂O₃(111), with 3.1 bridging F per nm²", "note": "0.5 per nm²; C bonded to the surface's Y at 2.78 Å; its class is unchecked against measurements", "r²SCAN+rVV10": -1.78, "rev-vdW-DF2": -1.41, "RPBE-D3": -1.3, "HSE06-D3": -1.9, "ωB97M-V": -1.78}, {"member": "fluorinated bixbyite Y₂O₃(111), with 9.3 F per nm²", "note": "0.5 per nm²; In bonded to the surface's O at 2.22 Å; its class is unchecked against measurements", "r²SCAN+rVV10": -1.41, "rev-vdW-DF2": -1.06, "RPBE-D3": -0.94, "HSE06-D3": -1.5, "ωB97M-V": -1.41}, {"member": "hydroxylated bixbyite Y₂O₃(111), with 3.1 bridging OH per nm²", "note": "0.5 per nm²; In bonded to the surface's O at 2.17 Å; its class is unchecked against measurements", "r²SCAN+rVV10": -1.96, "rev-vdW-DF2": -1.57, "RPBE-D3": -1.54, "HSE06-D3": -2.07, "ωB97M-V": -1.96}], "agreement": {"margin": 0.05, "all methods": {"on_each_member's_sign": {"agree": 4, "disagree": 0}, "on_each_pair's_order": {"agree": 6, "disagree": 0}}, "rev-vdW-DF2 against r²SCAN+rVV10": {"on_each_member's_sign": {"agree": 4, "disagree": 0}, "on_each_pair's_order": {"agree": 6, "disagree": 0}, "mean_difference": 0.372, "mean_absolute_difference_as_percent_of_the_mean_size": 20.5, "mean_absolute_difference_in_changes_between_members_as_percent_of_their_mean_size": 5.6}, "RPBE-D3 against r²SCAN+rVV10": {"on_each_member's_sign": {"agree": 4, "disagree": 0}, "on_each_pair's_order": {"agree": 6, "disagree": 0}, "mean_difference": 0.463, "mean_absolute_difference_as_percent_of_the_mean_size": 25.4, "mean_absolute_difference_in_changes_between_members_as_percent_of_their_mean_size": 8.2}, "HSE06-D3 against r²SCAN+rVV10": {"on_each_member's_sign": {"agree": 4, "disagree": 0}, "on_each_pair's_order": {"agree": 6, "disagree": 0}, "mean_difference": -0.11, "mean_absolute_difference_as_percent_of_the_mean_size": 6.1, "mean_absolute_difference_in_changes_between_members_as_percent_of_their_mean_size": 4.3}, "ωB97M-V against r²SCAN+rVV10": {"on_each_member's_sign": {"agree": 4, "disagree": 0}, "on_each_pair's_order": {"agree": 6, "disagree": 0}, "mean_difference": -0.005, "mean_absolute_difference_as_percent_of_the_mean_size": 0.3, "mean_absolute_difference_in_changes_between_members_as_percent_of_their_mean_size": 2.6}}}]}